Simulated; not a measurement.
{"material": "I4/mmm Gd₂BiO₂(001) on I4₁/amd In₂S₃(001)", "family": "metals on semiconductors and insulators", "design": {"substrate": "In2S3", "film": "Gd2BiO2", "fit": 1}, "method": "One abrupt interface between two stoichiometric slabs in vacuum, at 0 K, with the film strained to the substrate. Indices are on the axes of each space group's standard setting. Each crystal was relaxed beforehand in r²SCAN+rVV10 in VASP. The learned potential PET-MAD ranked its faces and endings, and with D3 chose the arrangement, and but for magnetic metals and some other magnets set the film's thinning and inner displacements and each slab's far face, which DFT holds as they are. r²SCAN+rVV10 in our DFT code (PAW, 480 eV, dipole correction) relaxed up to 6 Å on each side of the interface, and the same atoms of each slab alone, for up to three pairs of endings. The values are those of the pair with the highest work of separation less the cost of its two cuts, which is the potential's less what the bare slabs gain in DFT. Band edges are those of the unstrained bulk crystals in HSE06, plus any spin–orbit shift from r²SCAN in VASP, lined up by the atoms' potentials in each slab's middle, and followed to the interface along any field there.", "check_against_measurements": {"summary": "The barriers were compared with published measurements on 249 pairs, whatever face was measured and with a pair's two barriers related by its measured gap, and were 0.45 eV off for electrons and 0.53 for holes (root mean square), with the largest misses on wide gaps. Their differences between two substrates under one metal beat predicting none, though for electrons only narrowly without the gaps of over 5 eV, but those between two metals on one substrate didn't: they were 0.44 eV off against 0.38, though 70% of those measured at 0.2 eV or more had the right sign. The works were compared with those of 62 pairs, mostly from liquid drops on ceramics or glass and then raised by 28% (the median by which the solid metals' calculated surface energies exceed their liquids' measured surface tensions), and were 0.76 J/m² too high on average, most of all on nitrides, SiC and diamond, and their differences were worse than predicting none (1.04 against 0.54 J/m²). The dipole is unchecked. Where two metals' barriers were calculated to differ by 0.65 eV or more, the measured difference was typically a third of that, so a ranking of metals is the calculation's, and may not hold in real contacts. The 25 electron barriers that were calculated at 0.6 eV or less, with 1.5 eV or more for holes, were 0.5 eV too low on average. About a fifth of the library was added after this comparison: most of its magnets, ordered alloys and semimetals, every crystal of over 24 atoms, and those with Pr, Nd or a noble gas. Eleven electron barriers with those metals, seven of them Cr's, were then 0.77 eV off, or 0.43 without Cr on BN, which was 2.2 eV too low. Three more were stopped unfinished.", "properties": {"electron barrier": {"bar": "missed, with an error in a change of substrate of 0.63 eV, against a bar of 0.40 and 1.31 for predicting no change", "least_change_taken_as_resolved": "0.65 eV"}, "hole barrier": {"bar": "missed, with an error in a change of substrate of 0.80 eV, against a bar of 0.40 and 1.71 for predicting no change", "least_change_taken_as_resolved": "0.8 eV"}}, "failed": {"a barrier's change between two metals on one substrate": "an error of 0.44 eV, against a bar of 0.40 and 0.38 for predicting no change", "work of separation": "an error in a change of 1.04 J/m², against a bar of 0.45 and 0.54 for predicting no change"}}, "known_limit": "Against measurements of liquid metals on crystals with a gap, this method's works of separation did worse than predicting no change. They are those of ideal, clean faces, and can be many times the measured ones, above all on diamond, SiC and nitrides. Where our DFT code holds a lanthanide's 4f shell in the core, it uses pslibrary's PAW files with an added f projector. That projector was set by agreement with VASP, so a repeat in VASP isn't wholly independent. Our DFT code often warns that a k-mesh, which is shifted off Γ, lacks the crystal's symmetry. For 107 bulk crystals with that warning, the HSE06 gaps were within 0.1 eV of VASP's. Its effect on the slabs is untested.", "warnings": ["The 4f electrons of Gd are held in the core, as for a trivalent atom, by pslibrary's PAW files with an added f projector that was set by agreement with VASP.", "Only those faces of In₂S₃ that have small cells were tried, so it may have one of lower energy.", "Nothing tests how far the two crystals would react in time, or whether this interface could be grown. Other faces, endings or oxygen contents can give very different values."], "caution": "Some of these results are doubtful; see the notes after them.", "substrate": {"formula": "In2S3", "space_group": "I4_1/amd", "lattice_lengths_A": [7.643, 7.643, 32.488], "face": "(001)", "cells_in_the_ending": 1, "outer_planes_before_relaxing": "In₂S₄, In at 1.3 Å, In₂S₄ at 2.8 Å", "on_the_relaxed_bare_face": "each element's outermost atom lies at a depth of 0.0 Å for S and 0.6 Å for In", "hse06_gap_eV": 1.93, "r2scan_rvv10_gap_without_spin_orbit_coupling_eV": 1.45, "spin_orbit_coupling_included": true, "bare_ionisation_energy_eV": 6.74, "bare_electron_affinity_eV": 4.81}, "film": {"formula": "Gd2BiO2", "space_group": "I4/mmm", "lattice_lengths_A": [3.882, 3.882, 13.511], "face": "(001)", "cells_in_the_ending": 1, "outer_planes_before_relaxing": "Gd, O₂ at 1.1 Å, Gd at 2.3 Å", "on_the_relaxed_bare_face": "each element's outermost atom lies at a depth of 0.0 Å for Gd, 1.0 Å for O and 4.4 Å for Bi", "note": "The lattice lengths are the unstrained crystal's, and the bare levels the strained film's.", "bare_work_function_eV": 4.07}, "fit": "4 cells of Gd₂BiO₂(001) on 1 of In₂S₃(001), with [100] along [010], in 58.4 Å² and 100 atoms; the film is strained by −1.6% and −1.6% in the plane and +1.0% along its normal", "values": {"electron_barrier_eV": -0.15, "hole_barrier_eV": 2.08, "work_of_separation_J_per_m2": 2.32, "shortest_distance_across_A": 2.87, "interface_dipole_eV": -0.6}, "standard_errors": {"electron_barrier_eV": 0.2, "hole_barrier_eV": 0.2, "interface_dipole_eV": 0.2}, "definitions": {"electron_barrier_eV": "The substrate's conduction edge less the Fermi level.", "hole_barrier_eV": "The Fermi level less the substrate's valence edge.", "work_of_separation_J_per_m2": "The energy to part the interface into two relaxed slabs, with the film still strained.", "shortest_distance_across_A": "The shortest distance between an atom of the substrate and one of the film.", "interface_dipole_eV": "How far joining raises the film's levels against the substrate's, from where a common vacuum level puts them.", "standard_errors": "Rough allowances for tied endings, a field in a slab, charge in r²SCAN's bands or a semimetal's gap on the k-mesh. They aren't statistical, and leave out the method's own error."}, "search": ["the learned potential PET-MAD, with D3's dispersion, relaxed 32 placings of 2 pairs of endings, and has a work of separation of 2.25 J/m² for this one", "In₂S₃ ends, before relaxing and in one cell of its face, in In₂S₄, In at 1.3 Å, In₂S₄ at 2.8 Å", "Gd₂BiO₂ ends, before relaxing and in one cell of its face, in Gd, O₂ at 1.1 Å, Gd at 2.3 Å", "the potential has no spin, and was given Y in place of Gd"], "other_endings": [], "bonding": "shortest distance across 2.87 Å (Gd–S, the film's atom first); contacts within 1.17 times their covalent radii and 0.7 Å of both atoms' shortest: Gd–S 13.7 per nm² at 2.87–3.10 Å, Gd–In 6.8 per nm² at 3.07 Å", "structure": {"cell_A": [[7.643, 0.0, 0.0], [0.0, 7.643, 0.0], [0.0, 0.0, 50.4]], "symbols": "S S In In S S In S S In In S S In S S In In S S S S In In S S In S S In In S S In S S In In S S S S In In S S In S S In In S S In S S In In S S Bi Gd O O Gd Bi Gd O O Gd Bi Gd O O Gd Bi Gd O O Gd Bi Gd O O Gd Bi Gd O O Gd Bi Gd O O Gd Bi Gd O O Gd", "substrate_atoms": 60, "positions_from_the_learned_potential_A": [[2.12, 3.82, 7.4], [5.52, 3.82, 7.4], [3.82, 5.73, 7.96], [3.82, 1.91, 7.97], [5.58, 7.64, 7.84], [2.06, 7.64, 7.84], [7.64, 3.82, 8.73], [3.82, 5.84, 10.49], [3.82, 1.8, 10.49], [5.81, 0.0, 10.38], [1.83, 7.64, 10.38], [0.0, 1.9, 10.38], [7.64, 5.74, 10.38], [3.82, 3.82, 11.87], [5.8, 0.0, 12.94], [1.84, 0.0, 12.94], [0.0, 1.76, 13.07], [0.0, 5.88, 13.07], [1.74, 3.82, 13.21], [5.9, 3.82, 13.21], [7.64, 2.08, 15.69], [7.64, 5.56, 15.69], [2.06, 3.82, 15.83], [5.58, 3.82, 15.83], [3.82, 5.66, 15.97], [3.82, 1.98, 15.97], [0.0, 0.0, 17.03], [1.96, 3.82, 18.48], [5.68, 3.82, 18.48], [3.82, 5.73, 18.51], [3.82, 1.91, 18.51], [5.68, 7.64, 18.54], [1.96, 7.64, 18.54], [0.0, 3.82, 19.99], [3.82, 5.8, 21.06], [3.82, 1.84, 21.06], [5.58, 0.0, 21.19], [2.06, 0.0, 21.19], [0.0, 1.74, 21.33], [0.0, 5.9, 21.33], [5.9, 7.64, 23.81], [1.74, 7.64, 23.81], [7.64, 2.06, 23.96], [7.64, 5.58, 23.96], [1.84, 3.82, 24.09], [5.8, 3.82, 24.09], [3.82, 0.0, 25.12], [0.0, 1.98, 26.57], [0.01, 5.66, 26.57], [1.87, 3.82, 26.66], [5.78, 3.82, 26.66], [3.82, 5.63, 26.67], [3.82, 2.01, 26.67], [0.0, 0.0, 28.01], [1.68, 3.82, 29.34], [5.95, 3.82, 29.33], [3.82, 5.67, 29.2], [3.82, 1.98, 29.2], [5.8, 0.0, 29.52], [1.83, 7.64, 29.53], [3.83, 7.64, 43.0], [1.92, 1.91, 40.54], [3.83, 1.91, 39.4], [1.92, 7.64, 39.4], [3.83, 7.64, 38.31], [1.93, 1.91, 36.08], [0.01, 3.82, 33.82], [1.93, 0.0, 32.74], [3.83, 1.92, 32.74], [1.94, 1.92, 31.61], [0.01, 7.64, 43.0], [5.74, 1.91, 40.54], [0.01, 1.91, 39.4], [5.74, 7.64, 39.4], [0.01, 7.64, 38.31], [5.75, 1.91, 36.08], [3.83, 3.83, 33.88], [5.73, 0.0, 32.74], [0.01, 1.92, 32.63], [5.72, 1.92, 31.61], [3.83, 3.82, 43.0], [1.92, 5.73, 40.54], [3.83, 5.73, 39.4], [1.92, 3.82, 39.4], [3.83, 3.82, 38.31], [1.93, 5.73, 36.08], [0.01, 0.0, 33.82], [1.93, 3.82, 32.73], [3.83, 5.73, 32.74], [1.94, 5.72, 31.62], [0.01, 3.82, 43.0], [5.74, 5.73, 40.54], [0.01, 5.73, 39.4], [5.74, 3.82, 39.4], [0.01, 3.82, 38.31], [5.75, 5.73, 36.08], [3.83, 0.0, 33.88], [5.73, 3.82, 32.73], [0.01, 5.73, 32.63], [5.72, 5.73, 31.61]], "relaxed_positions_A": [[2.12, 3.82, 7.4], [5.52, 3.82, 7.4], [3.82, 5.73, 7.96], [3.82, 1.91, 7.97], [5.58, 7.64, 7.84], [2.06, 7.64, 7.84], [7.64, 3.82, 8.73], [3.82, 5.84, 10.49], [3.82, 1.8, 10.49], [5.81, 0.0, 10.38], [1.83, 7.64, 10.38], [0.0, 1.9, 10.38], [7.64, 5.74, 10.38], [3.82, 3.82, 11.87], [5.8, 0.0, 12.94], [1.84, 0.0, 12.94], [0.0, 1.76, 13.07], [0.0, 5.88, 13.07], [1.74, 3.82, 13.21], [5.9, 3.82, 13.21], [7.64, 2.08, 15.69], [7.64, 5.56, 15.69], [2.06, 3.82, 15.83], [5.58, 3.82, 15.83], [3.82, 5.66, 15.97], [3.82, 1.98, 15.97], [0.0, 0.0, 17.03], [1.96, 3.82, 18.48], [5.68, 3.82, 18.48], [3.82, 5.73, 18.51], [3.82, 1.91, 18.51], [5.68, 7.64, 18.54], [1.96, 7.64, 18.54], [0.0, 3.82, 19.99], [3.82, 5.8, 21.06], [3.82, 1.84, 21.06], [5.58, 0.0, 21.19], [2.06, 0.0, 21.19], [0.0, 1.74, 21.33], [0.0, 5.9, 21.33], [5.9, 7.64, 23.81], [1.74, 7.64, 23.81], [7.64, 2.06, 23.96], [7.64, 5.58, 23.96], [1.84, 3.82, 24.09], [5.8, 3.82, 24.09], [3.82, 0.0, 25.18], [0.0, 1.96, 26.54], [0.0, 5.69, 26.54], [1.85, 3.82, 26.66], [5.8, 3.82, 26.66], [3.82, 5.63, 26.69], [3.82, 2.02, 26.69], [0.0, 0.0, 28.04], [1.67, 3.82, 29.26], [5.98, 3.82, 29.26], [3.82, 5.63, 29.26], [3.82, 2.02, 29.26], [5.79, 0.0, 29.53], [1.86, 7.65, 29.53], [3.82, 7.64, 43.17], [1.9, 1.91, 40.71], [3.82, 1.91, 39.57], [1.91, 7.65, 39.57], [3.82, 7.65, 38.47], [1.91, 1.91, 36.25], [0.0, 3.82, 33.96], [1.93, 0.0, 32.84], [3.83, 1.91, 32.87], [1.95, 1.91, 31.68], [-0.0, 7.64, 43.17], [5.73, 1.91, 40.71], [-0.0, 1.91, 39.57], [5.73, 7.65, 39.57], [-0.01, 7.65, 38.47], [5.74, 1.91, 36.25], [3.83, 3.82, 34.02], [5.72, 0.0, 32.84], [0.0, 1.91, 32.76], [5.7, 1.91, 31.68], [3.82, 3.82, 43.17], [1.9, 5.73, 40.71], [3.82, 5.74, 39.57], [1.91, 3.82, 39.57], [3.82, 3.82, 38.47], [1.91, 5.73, 36.25], [0.0, 0.0, 33.97], [1.93, 3.82, 32.81], [3.83, 5.74, 32.87], [1.95, 5.74, 31.68], [-0.0, 3.82, 43.17], [5.73, 5.73, 40.71], [-0.0, 5.74, 39.57], [5.73, 3.82, 39.57], [-0.01, 3.82, 38.47], [5.74, 5.73, 36.25], [3.83, 0.0, 34.04], [5.72, 3.82, 32.81], [0.0, 5.74, 32.76], [5.7, 5.74, 31.68]], "largest_force_eV_per_A": 0.037}, "notes_on_the_results": {"warnings": ["The Fermi level has reached r²SCAN's own conduction band, whose carriers hold it back, so the barriers are less sure. The edges are read just behind the relaxed atoms.", "A negative barrier's size isn't reliable, since the edges were corrected after the charge had settled, and the k-mesh misses the band's extremum. It means that there is little or no barrier, and that the other is about the gap."]}, "run_times": ["structure search with the learned potential PET-MAD and D3 (100 atoms): 113 s on 16 vCPUs (AMD EPYC).", "r²SCAN+rVV10 potentials and edges of a bulk crystal in our DFT code (40 atoms): 16 s on 16 vCPUs (AMD EPYC).", "HSE06 band edges of a bulk crystal in our DFT code (40 atoms): 16 s on 60 vCPUs (AMD EPYC).", "r²SCAN+rVV10 relaxation of a slab in our DFT code, 2 runs (40 to 100 atoms): 148 to 1,497 s each on 16 vCPUs (Intel Xeon).", "r²SCAN+rVV10 single point of a slab in our DFT code, 2 runs (40 to 100 atoms): 109 to 524 s each on 16 vCPUs (Intel Xeon).", "r²SCAN+rVV10 relaxation of a slab in our DFT code (60 atoms): 20 s on 16 vCPUs (AMD EPYC).", "r²SCAN+rVV10 single point of a slab in our DFT code (60 atoms): 41 s on 16 vCPUs (AMD EPYC)."]}